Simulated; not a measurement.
{"film": "amorphous In–Ga–Zn oxide (In:Ga:Zn = 3:1:1)", "defect": "one F in place of an O", "series": "F atoms in place of O in amorphous In–Ga–Zn oxide (In:Ga:Zn = 3:1:1), from site to site", "method": "Plane-wave PAW DFT in our DFT code, at the one k-point (¼, ¼, ¼) and at the film's own fixed lattice. r²SCAN found the structures, with the middle of a smooth cutoff at 330 eV in the searches and then at 540 eV. HSE06, DD-PBE0 and HISS are single points at those structures, at 510 eV. DD-PBE0 has 1/ε∞ = 0.26 of exact exchange, by the film's calculated ε∞, and HISS is a double range-separated hybrid. An even number of electrons was relaxed without spin, and then tested for a lower magnetic state in r²SCAN, but not in the hybrids. \"HSE06, relaxed\" is no single point, but has each structure converged again in HSE06. At each charge DFT relaxed starting structures about the site. Where a first round of those gave a form of the wanted sort, with an even number of electrons, a learned potential proposed more. The lowest form of that sort was taken, which needn't be the lowest in the cell. Where hops were searched, it then settled, step by step, into any lower minimum that it reaches with its charge kept, either over less than 0.2 eV or, if that minimum is no hop away, by a way no higher than its lowest hop. The film wasn't annealed about it. At +1 it's the ion F⁻ at the chosen O's site, or within 2.5 Å of it. At −1, r²SCAN searched for a form that traps two further electrons on metals, of which one lies within 4.2 Å of that site or of the ion. Where there is none, or the level (+1/−1) lies over the conduction edge, it's a shallow donor as far as this search shows, and any such trap is at most metastable. Its starts had the ion at or beside its site, so that form and level are for an ion that has had no time to diffuse away. Parting into a neutral vacancy and a distant ion is often lower, and is estimated apart, where both were calculated. That adds the vacancy's formation energy to that of the added ion that is its cell's lowest in r²SCAN, with no interaction or barrier. Charge 0 wasn't searched, since all three traps of one electron that we tested gave it to the band in a larger cell. A hop moves the defect by over 1.5 Å, or changes which anions are bonded to each other. It keeps its charge all the way, and in r²SCAN has a barrier back of at least 0.15 eV. Ways on which the charge leaves for a band weren't aimed at, and don't count. A move of under 2.5 Å counts only if the ion both loses a metal and gains one. Changing places with an O was hardly searched. A hop may only cross the void that it's in, and leaving that can take several times as much, so the lowest doesn't show how mobile it is. Its hops were aimed at places between the film's atoms. Most leave its own site vacant, though an O may move in. Those by way of a second vacancy, which may be far lower, weren't searched. A hop's barrier is r²SCAN's highest saddle over the start, with no zero-point energy or correction for images. Where it has several, those within 0.1 eV of that one were tested too, and some lower ones, as where its prefactor is large. Its rate adds the waiting time over any of them that lengthens the wait by a quarter or more in some method. An untested one may still be the slowest. A rate is along that one way, and counts no time in any minimum but the start. A hop's end may fall further. A single hop may be undone, so these aren't the activation energies of diffusion. Climbing-image nudged elastic bands (NEBs) ran towards the likeliest neighbouring minima. A saddle was sought at each hump, and any that converged was relaxed down both sides, until saddles, or NEBs with no hump, joined the two ends, or a few rounds had run. The lowest hops found are given, with each sort of end in turn. Rates are from harmonic transition-state theory with quantum modes and no thermal expansion, times Skodje and Truhlar's tunnelling factor for a parabolic barrier. A prefactor is one saddle's rate divided by exp(−barrier/kT), so it includes the zero-point energy, which the barrier leaves out. Every method's rate has r²SCAN's prefactor, in which any other mode within 15 cm⁻¹ of zero counts as 15. The modes are the whole cell's, at the lower cutoff. Structures and charges are r²SCAN's. A way that was still unjoined after a few rounds of NEBs was dropped, unless those put it under every joined hop, in which case more were run. In, Ga and Zn count as bonded to O, F or N within 2.65, 2.35 and 2.5 Å, and to Cl within 0.35 more. Two anions are bonded within 2.1 Å, or 2.3 with Cl. A metal's count of O leaves out an added O₂. Its bond to O is broken or made if it passes that length by 0.15 Å on both sides.", "film's_making": "The film is modelled by 8 cubic, periodic and stoichiometric cells of 168 atoms, with no surface and no hydrogen of their own. A learned potential cooled each from a melt, at 10 K/ps from 1,900 to 700 K, at no pressure. r²SCAN relaxed the cells to zero pressure, though a cube keeps a shear stress of about 1 GPa, and aged them: it put a vacancy (neutral, and +2) or a proton at each O, or a hydride beside each metal atom, relaxed, undid that and relaxed again, and kept any form that was over 0.04 eV lower with no O–O or metal–metal bond. A wider search can still find lower ones. A sputtered or ALD film isn't made so, and its structure may differ.", "known_errors": "At 14 sites of seven such defects in two compositions, r²SCAN's search was repeated with about twice the starts and paths. Two, of F and Cl in an O's place, found lower starts and hadn't ended. Of the others' 14 lowest barriers, eight stayed within 0.05 eV, and six fell, by 3 to 23%, so a lower hop is often missed. Converged again in cells four times as large, in r²SCAN at the lower cutoff, 13 barriers moved by 0.06 eV (root mean square; 4% of their mean), and one of them by about 20%. Another, which moves 26 atoms, didn't converge there. At the same structures, 94 r²SCAN barriers, none of them O₂'s, differed in VASP by 0.05 eV (root mean square; 4% of their mean), and the oxide ion's by 9%. Against the RPA at the same structures, 131 barriers of F, Cl, N₂ and the oxide ion differed by 8% in r²SCAN, 4% in HSE06, 5% in DD-PBE0 and 14% in HISS (root mean squares, over their mean of 1.3 eV). These defects' prefactors weren't tested, and nor was the harmonic approximation.", "lab_check": "We know of no measured barrier or rate that is surely this defect's, so these values are unchecked.", "cell": {"atoms": "In42 Ga14 Zn14 O98", "side_Å": 13.07, "film's_density_g/cm³": 6.27}, "site": "cell 5, site 126 (In3), an O that was chosen at random, apart from its cell's others", "charges": [{"charge": "+1", "start": {"it_is": "a fluoride ion", "its_anions": [{"atom": "F", "its_metals_(and_how_many_O_each_has)": "In at 2.19 Å (5 O), In at 2.24 Å (5 O), In at 2.39 Å (5 O)", "Bader_charge_e": -0.8}]}, "search": "18 relaxations at neighbouring places, 10 NEBs and 10 saddles, some of which may be the same", "hops": [{"hop": "F moves to another place", "its_move_Å": 3.29, "its_metals": {"kept": "In", "lost": "In2", "gained": "InGa"}, "from_its_site_at_the_start_and_the_end_Å": [0.2, 3.3], "an_O_ends_within_1_Å_of_where_it_was": true, "saddles_on_the_way": 1, "film's_change": {"furthest_move": "F by 3.29 Å", "move_over_0.5_Å": "1 F and 1 O", "bonds_broken": "1 In–O", "bonds_made": "1 In–O"}, "saddle": {"its_unstable_mode_moves_most": "F", "its_anions": [{"atom": "F", "its_metals_(and_how_many_O_each_has)": "Ga at 2.12 Å (4 O), In at 2.13 Å (4 O)", "Bader_charge_e": -0.8}], "atoms_within_3.5_Å_of_the_moving_F_xyz": "F 0.00 0.00 0.00; Ga -0.56 1.99 0.47; In 0.76 0.14 -1.98; O -0.08 2.04 -1.36; O -0.71 1.13 2.11; Zn -1.83 -0.40 1.82; O 1.58 -1.68 -1.41; O -2.15 -1.76 0.52; In -2.20 -1.40 -1.48; In 1.30 1.03 2.54; O -1.03 -0.33 -2.91; O 0.94 2.98 1.06; O 1.77 -1.07 2.82", "imaginary_wavenumber_cm⁻¹": 110}, "end": {"it_is": "a fluoride ion", "its_anions": [{"atom": "F", "its_metals_(and_how_many_O_each_has)": "Ga at 1.99 Å (4 O), In at 2.24 Å (5 O), In at 2.27 Å (5 O)", "Bader_charge_e": -0.8}]}, "end_over_the_start_eV": {"r²SCAN": 0.67, "HSE06": 0.72, "DD-PBE0": 0.73, "HISS": 0.81, "HSE06, relaxed": 0.72}, "barrier_eV": {"r²SCAN": 1.59, "HSE06": 1.6, "DD-PBE0": 1.61, "HISS": 1.71, "HSE06, relaxed": 1.59}, "barrier's_range_across_methods": {"eV": 0.12, "percent_of_their_mean": 7}, "zero-point_change_eV": 0.0, "rates": {"100 °C": {"prefactor_THz": 2.5, "log10_of_the_rate_per_second": {"r²SCAN": -9.1, "HSE06": -9.2, "DD-PBE0": -9.3, "HISS": -10.7, "HSE06, relaxed": -9.1}, "range_in_decades": 1.6}, "250 °C": {"prefactor_THz": 2.5, "log10_of_the_rate_per_second": {"r²SCAN": -3.0, "HSE06": -3.0, "DD-PBE0": -3.1, "HISS": -4.1, "HSE06, relaxed": -2.9}, "range_in_decades": 1.2}, "400 °C": {"prefactor_THz": 2.6, "log10_of_the_rate_per_second": {"r²SCAN": 0.5, "HSE06": 0.5, "DD-PBE0": 0.4, "HISS": -0.4, "HSE06, relaxed": 0.5}, "range_in_decades": 0.9}}}], "barriers_of_the_other_hops_that_were_found,_in_r²SCAN_at_the_lower_cutoff_eV": [2.44, 2.54, 2.69, 3.56]}], "note_on_the_runs": "A run of rough relaxations has up to four, with the time of all and the steps of the longest.", "run_times": ["rough r²SCAN relaxations of a search, in our DFT code, 5 runs (168 atoms): 411 to 1,068 s each on 4 vCPUs (AMD EPYC, Intel Xeon).", "rough r²SCAN bands, with their saddles and descents, in our DFT code, 10 runs (168 atoms): 461 to 8,491 s each on 4 vCPUs (AMD EPYC, Intel Xeon).", "r²SCAN saddle search and single point, in our DFT code (168 atoms): 289 s on 8 vCPUs (AMD EPYC).", "single points in HSE06, DD-PBE0, HISS, with the search for lower states, in our DFT code, 2 runs (168 atoms): 642 to 1,779 s each on 16 vCPUs (AMD EPYC, Intel Xeon).", "HSE06 saddle search and single point, in our DFT code (168 atoms): 743 s on 16 vCPUs (AMD EPYC).", "r²SCAN relaxation and single point, in our DFT code (168 atoms): 271 s on 8 vCPUs (Intel Xeon).", "HSE06 relaxation and single point, in our DFT code (168 atoms): 394 s on 16 vCPUs (AMD EPYC).", "the whole cell's rough r²SCAN force constants, by finite differences, in our DFT code, 2 runs (168 atoms): 206 to 216 s each on one H100."]}